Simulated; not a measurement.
{"material": "P-3m1 Sb₂Te(0001) on Cmc2₁ Ag₂GeS₃(010)", "family": "metals on semiconductors and insulators", "design": {"substrate": "Ag2GeS3", "film": "Sb2Te", "fit": 1}, "method": "One abrupt interface between two stoichiometric slabs in vacuum, at 0 K, with the film strained to the substrate. Indices are on the axes of each space group's standard setting. Each crystal was relaxed beforehand in r²SCAN+rVV10 in VASP. The learned potential PET-MAD ranked its faces and endings, and with D3 chose the arrangement, and but for magnetic metals and some other magnets set the film's thinning and inner displacements and each slab's far face, which DFT holds as they are. r²SCAN+rVV10 in our DFT code (PAW, 480 eV, dipole correction) relaxed up to 6 Å on each side of the interface, and the same atoms of each slab alone, for up to three pairs of endings. The values are those of the pair with the highest work of separation less the cost of its two cuts, which is the potential's less what the bare slabs gain in DFT. Band edges are those of the unstrained bulk crystals in HSE06, plus any spin–orbit shift from r²SCAN in VASP, lined up by the atoms' potentials in each slab's middle, and followed to the interface along any field there.", "check_against_measurements": {"summary": "The barriers were compared with published measurements on 249 pairs, whatever face was measured and with a pair's two barriers related by its measured gap, and were 0.45 eV off for electrons and 0.53 for holes (root mean square), with the largest misses on wide gaps. Their differences between two substrates under one metal beat predicting none, though for electrons only narrowly without the gaps of over 5 eV, but those between two metals on one substrate didn't: they were 0.44 eV off against 0.38, though 70% of those measured at 0.2 eV or more had the right sign. The works were compared with those of 62 pairs, mostly from liquid drops on ceramics or glass and then raised by 28% (the median by which the solid metals' calculated surface energies exceed their liquids' measured surface tensions), and were 0.76 J/m² too high on average, most of all on nitrides, SiC and diamond, and their differences were worse than predicting none (1.04 against 0.54 J/m²). The dipole is unchecked. Where two metals' barriers were calculated to differ by 0.65 eV or more, the measured difference was typically a third of that, so a ranking of metals is the calculation's, and may not hold in real contacts. The 25 electron barriers that were calculated at 0.6 eV or less, with 1.5 eV or more for holes, were 0.5 eV too low on average. About a fifth of the library was added after this comparison: most of its magnets, ordered alloys and semimetals, every crystal of over 24 atoms, and those with Pr, Nd or a noble gas. Eleven electron barriers with those metals, seven of them Cr's, were then 0.77 eV off, or 0.43 without Cr on BN, which was 2.2 eV too low. Three more were stopped unfinished.", "properties": {"electron barrier": {"bar": "missed, with an error in a change of substrate of 0.63 eV, against a bar of 0.40 and 1.31 for predicting no change", "least_change_taken_as_resolved": "0.65 eV"}, "hole barrier": {"bar": "missed, with an error in a change of substrate of 0.80 eV, against a bar of 0.40 and 1.71 for predicting no change", "least_change_taken_as_resolved": "0.8 eV"}}, "failed": {"a barrier's change between two metals on one substrate": "an error of 0.44 eV, against a bar of 0.40 and 0.38 for predicting no change", "work of separation": "an error in a change of 1.04 J/m², against a bar of 0.45 and 0.54 for predicting no change"}}, "known_limit": "Against measurements of liquid metals on crystals with a gap, this method's works of separation did worse than predicting no change. They are those of ideal, clean faces, and can be many times the measured ones, above all on diamond, SiC and nitrides.", "warnings": ["Nothing tests how far the two crystals would react in time, or whether this interface could be grown. Other faces, endings or oxygen contents can give very different values."], "caution": "Some of these results are doubtful; see the notes after them.", "substrate": {"formula": "Ag2GeS3", "space_group": "Cmc2_1", "lattice_lengths_A": [11.71, 6.995, 6.43], "face": "(010)", "cells_in_the_ending": 1, "outer_planes_before_relaxing": "Ag₂GeS, S₂ at 0.4 Å, GeS₂ at 1.2 Å, Ag₂S at 1.5 Å", "on_the_relaxed_bare_face": "each element's outermost atom lies at a depth of 0.0 Å for S, 0.9 Å for Ge and 1.0 Å for Ag", "hse06_gap_eV": 1.62, "r2scan_rvv10_gap_without_spin_orbit_coupling_eV": 0.92, "spin_orbit_coupling_included": true, "bare_ionisation_energy_eV": 6.19, "bare_electron_affinity_eV": 4.57}, "film": {"formula": "Sb2Te", "space_group": "P-3m1", "lattice_lengths_A": [4.316, 4.316, 17.768], "face": "(0001)", "cells_in_the_ending": 1, "outer_planes_before_relaxing": "Sb, Sb at 1.5 Å", "on_the_relaxed_bare_face": "each element's outermost atom lies at a depth of 0.0 Å for Sb and 7.8 Å for Te", "note": "The lattice lengths are the unstrained crystal's, and the bare levels the strained film's.", "bare_work_function_eV": 4.52}, "fit": "9 cells of Sb₂Te(0001) on 2 of Ag₂GeS₃(010), with [2-1-10] along [001], in 150.6 Å² and 249 atoms; the film is strained by +4.4% and −0.7% in the plane and −2.6% along its normal", "values": {"electron_barrier_eV": 0.83, "hole_barrier_eV": 0.8, "work_of_separation_J_per_m2": 0.34, "shortest_distance_across_A": 2.59, "interface_dipole_eV": -0.88}, "standard_errors": {}, "definitions": {"electron_barrier_eV": "The substrate's conduction edge less the Fermi level.", "hole_barrier_eV": "The Fermi level less the substrate's valence edge.", "work_of_separation_J_per_m2": "The energy to part the interface into two relaxed slabs, with the film still strained.", "shortest_distance_across_A": "The shortest distance between an atom of the substrate and one of the film.", "interface_dipole_eV": "How far joining raises the film's levels against the substrate's, from where a common vacuum level puts them."}, "search": ["the learned potential PET-MAD, with D3's dispersion, relaxed 32 placings of 2 pairs of endings, and has a work of separation of 0.41 J/m² for this one", "Ag₂GeS₃ ends, before relaxing and in one cell of its face, in Ag₂GeS, S₂ at 0.4 Å, GeS₂ at 1.2 Å, Ag₂S at 1.5 Å", "Sb₂Te ends, before relaxing and in one cell of its face, in Sb, Sb at 1.5 Å"], "other_endings": ["in the same DFT with Sb₂Te ending in Te, Sb at 1.7 Å, which ranks 0.03 J/m² behind: electron barrier 0.77 eV, hole barrier 0.85 eV, dipole −0.63 eV and work of separation 0.31 J/m², with a bare work function of 4.71 eV for Sb₂Te and Te–Ge nearest across (its joined cell's furthest atom, of Ag, moved 0.94 Å)"], "bonding": "shortest distance across 2.59 Å (Sb–S, the film's atom first); contacts within 1.17 times their covalent radii and 0.7 Å of both atoms' shortest: Sb–S 0.7 per nm² at 2.59 Å, Sb–Ge 1.3 per nm² at 2.77–2.83 Å, Sb–Ag 1.3 per nm² at 2.82–3.14 Å", "structure": {"cell_A": [[-12.861, 0.0, 0.0], [-6.43, -11.71, 0.0], [0.0, 0.0, 53.76]], "symbols": "S Ag Ag Ge S S S S Ge Ag Ag S S Ag Ag Ge S S S S Ge Ag Ag S S Ag Ag Ge S S S S Ge Ag Ag S S Ag Ag Ge S S S S Ge Ag Ag S S Ag Ag Ge S S S S Ge Ag Ag S S Ag Ag Ge S S S S Ge Ag Ag S S Ag Ag Ge S S S S Ge Ag Ag S S Ag Ag Ge S S S S Ge Ag Ag S S Ag Ag Ge S S S S Ge Ag Ag S S Ag Ag Ge S S S S Ge Ag Ag S S Ag Ag Ge S S S S Ge Ag Ag S S Ag Ag Ge S S S S Ge Ag Ag S S Ag Ag Ge S S S S Ge Ag Ag S S Ag Ag Ge S S S S Ge Ag Ag S Te Sb Te Sb Te Sb Sb Sb Sb Te Sb Te Sb Te Sb Sb Sb Sb Te Sb Te Sb Te Sb Sb Sb Sb Te Sb Te Sb Te Sb Sb Sb Sb Te Sb Te Sb Te Sb Sb Sb Sb Te Sb Te Sb Te Sb Sb Sb Sb Te Sb Te Sb Te Sb Sb Sb Sb Te Sb Te Sb Te Sb Sb Sb Sb Te Sb Te Sb Te Sb Sb Sb Sb", "substrate_atoms": 168, "positions_from_the_learned_potential_A": [[-11.53, -11.71, 7.02], [-9.98, -8.02, 7.99], [-9.99, -3.7, 7.99], [-9.6, -11.71, 7.88], [-12.28, -7.64, 7.29], [-12.29, -4.07, 7.29], [-8.48, -9.91, 8.26], [-8.48, -1.79, 8.26], [-12.71, -5.85, 8.43], [-5.88, -9.84, 8.58], [-5.88, -1.86, 8.58], [-8.66, -5.85, 8.64], [-11.82, -5.85, 10.58], [-9.61, -1.86, 10.53], [-9.62, -9.86, 10.53], [-9.49, -5.86, 10.76], [-12.08, -1.86, 11.06], [-12.08, -9.85, 11.06], [-8.93, -4.01, 11.77], [-8.93, -7.7, 11.77], [-6.25, 0.0, 12.01], [-6.44, -4.05, 12.1], [-6.44, -7.66, 12.1], [-2.15, 0.0, 12.15], [-5.37, 0.0, 14.12], [-9.65, -7.66, 14.17], [-9.65, -4.05, 14.17], [-3.03, 0.0, 14.25], [-12.15, -7.7, 14.49], [-12.15, -4.01, 14.49], [-8.93, -9.86, 15.27], [-8.93, -1.85, 15.27], [-12.68, -5.85, 15.51], [-6.44, -9.91, 15.59], [-6.44, -1.8, 15.59], [-8.59, -5.85, 15.64], [-11.8, -5.85, 17.62], [-9.65, -1.8, 17.67], [-9.65, -9.91, 17.67], [-9.46, -5.85, 17.75], [-12.15, -1.85, 17.99], [-12.15, -9.86, 17.99], [-8.93, -4.01, 18.77], [-8.93, -7.7, 18.77], [-6.25, 0.0, 19.01], [-6.44, -4.05, 19.09], [-6.44, -7.66, 19.09], [-2.15, 0.0, 19.14], [-5.37, 0.0, 21.12], [-9.65, -7.66, 21.17], [-9.65, -4.05, 21.17], [-3.03, 0.0, 21.25], [-12.15, -7.7, 21.49], [-12.15, -4.01, 21.49], [-8.93, -9.86, 22.27], [-8.93, -1.85, 22.27], [-12.68, -5.85, 22.51], [-6.44, -9.91, 22.59], [-6.44, -1.8, 22.59], [-8.59, -5.85, 22.64], [-11.8, -5.85, 24.61], [-9.65, -1.8, 24.66], [-9.65, -9.91, 24.66], [-9.46, -5.85, 24.75], [-12.14, -1.8, 24.98], [-12.16, -9.77, 25.0], [-8.85, -3.99, 25.66], [-8.79, -7.72, 25.63], [-19.11, -11.67, 25.98], [-6.38, -4.01, 26.12], [-6.35, -7.65, 26.43], [-8.59, -11.7, 26.15], [-11.85, -11.57, 28.14], [-9.14, -7.94, 28.1], [-9.57, -3.9, 28.03], [-15.91, -11.63, 28.24], [-11.67, -7.43, 28.42], [-12.08, -3.84, 28.35], [-8.98, -10.08, 29.46], [-9.05, -1.77, 29.33], [-12.27, -5.64, 29.62], [-6.68, -9.48, 28.87], [-6.67, -1.98, 28.82], [-8.62, -5.8, 29.37], [-17.96, -11.71, 7.02], [-16.41, -8.02, 7.99], [-3.56, -3.7, 7.99], [-16.03, -11.71, 7.88], [-5.85, -7.64, 7.29], [-5.86, -4.07, 7.29], [-14.91, -9.91, 8.26], [-2.05, -1.79, 8.26], [-6.28, -5.85, 8.43], [-12.31, -9.84, 8.58], [-12.31, -1.86, 8.58], [-15.09, -5.85, 8.64], [-5.39, -5.85, 10.58], [-3.18, -1.86, 10.53], [-16.05, -9.86, 10.53], [-15.92, -5.86, 10.76], [-5.65, -1.86, 11.06], [-5.65, -9.85, 11.06], [-2.5, -4.01, 11.77], [-15.36, -7.7, 11.77], [-12.68, 0.0, 12.01], [-12.87, -4.05, 12.1], [-12.87, -7.66, 12.1], [-8.59, 0.0, 12.15], [-11.8, 0.0, 14.12], [-16.08, -7.66, 14.17], [-3.22, -4.05, 14.17], [-9.46, 0.0, 14.25], [-5.72, -7.7, 14.49], [-5.72, -4.01, 14.49], [-15.36, -9.86, 15.27], [-2.5, -1.85, 15.27], [-6.25, -5.85, 15.51], [-12.87, -9.91, 15.59], [-12.87, -1.8, 15.59], [-15.02, -5.85, 15.64], [-5.37, -5.85, 17.62], [-3.22, -1.8, 17.67], [-16.08, -9.91, 17.67], [-15.89, -5.85, 17.75], [-5.72, -1.85, 17.99], [-5.72, -9.86, 17.99], [-2.5, -4.01, 18.77], [-15.36, -7.7, 18.77], [-12.68, 0.0, 19.01], [-12.87, -4.05, 19.09], [-12.87, -7.66, 19.09], [-8.59, 0.0, 19.14], [-11.8, 0.0, 21.12], [-16.08, -7.66, 21.17], [-3.22, -4.05, 21.17], [-9.46, 0.0, 21.25], [-5.72, -7.7, 21.49], [-5.72, -4.01, 21.49], [-15.36, -9.86, 22.27], [-2.5, -1.85, 22.27], [-6.25, -5.85, 22.51], [-12.87, -9.91, 22.59], [-12.87, -1.8, 22.59], [-15.02, -5.85, 22.64], [-5.37, -5.85, 24.61], [-3.22, -1.8, 24.66], [-16.08, -9.91, 24.66], [-15.89, -5.85, 24.75], [-5.72, -1.77, 25.0], [-5.74, -9.79, 25.01], [-2.53, -4.02, 25.79], [-15.33, -7.71, 25.74], [-12.67, -11.63, 26.0], [-12.9, -4.05, 26.02], [-12.9, -7.6, 26.29], [-15.02, -11.69, 26.14], [-18.26, -11.6, 28.11], [-15.72, -7.53, 28.19], [-2.85, -4.46, 28.27], [-3.05, -0.14, 28.27], [-5.38, -7.42, 28.75], [-5.4, -4.01, 28.41], [-15.43, -9.84, 29.38], [-2.62, -1.99, 29.28], [-6.45, -5.6, 29.51], [-13.03, -9.36, 29.12], [-12.98, -1.79, 29.48], [-14.56, -5.98, 29.92], [-12.86, -3.34, 46.74], [-10.72, -2.01, 45.11], [-10.72, -4.55, 43.18], [-12.86, -3.17, 41.3], [-10.72, -1.86, 39.65], [-10.72, -4.51, 37.19], [-12.87, -3.2, 35.71], [-10.71, -1.65, 33.46], [-10.85, -4.55, 31.85], [-4.29, -3.34, 46.74], [-2.14, -2.01, 45.11], [-15.01, -4.55, 43.18], [-4.29, -3.17, 41.3], [-2.15, -1.86, 39.65], [-15.01, -4.51, 37.19], [-4.29, -3.19, 35.71], [-2.16, -1.54, 33.46], [-14.98, -4.42, 32.01], [-8.57, -3.34, 46.74], [-6.43, -2.01, 45.11], [-6.43, -4.55, 43.18], [-8.58, -3.17, 41.3], [-6.43, -1.86, 39.65], [-6.43, -4.51, 37.19], [-8.58, -3.19, 35.7], [-6.39, -1.61, 33.47], [-6.41, -4.53, 32.05], [-17.15, -11.14, 46.74], [-15.0, -9.82, 45.11], [-8.58, -0.64, 43.18], [-17.15, -10.98, 41.3], [-15.01, -9.67, 39.65], [-8.58, -0.6, 37.19], [-17.16, -11.07, 35.67], [-15.0, -9.52, 33.56], [-8.56, -0.33, 32.01], [-8.57, -11.14, 46.74], [-6.43, -9.82, 45.11], [-12.86, -0.64, 43.18], [-8.58, -10.98, 41.3], [-6.43, -9.67, 39.65], [-12.86, -0.6, 37.19], [-8.58, -11.06, 35.67], [-6.41, -9.53, 33.46], [-12.84, -0.41, 31.96], [-12.86, -11.14, 46.74], [-10.72, -9.82, 45.11], [-4.29, -0.64, 43.18], [-12.86, -10.98, 41.3], [-10.72, -9.67, 39.65], [-4.29, -0.6, 37.19], [-12.86, -11.05, 35.69], [-10.71, -9.57, 33.49], [-4.3, -0.34, 31.91], [-15.0, -7.24, 46.74], [-12.86, -5.91, 45.11], [-12.86, -8.45, 43.18], [-15.01, -7.07, 41.3], [-12.86, -5.76, 39.65], [-12.86, -8.41, 37.19], [-15.02, -7.11, 35.74], [-12.87, -5.73, 33.54], [-12.87, -8.32, 32.03], [-6.43, -7.24, 46.74], [-4.29, -5.91, 45.11], [-17.15, -8.45, 43.18], [-6.43, -7.07, 41.3], [-4.29, -5.76, 39.65], [-17.15, -8.41, 37.19], [-6.45, -7.09, 35.71], [-4.25, -5.81, 33.48], [-17.1, -8.3, 31.96], [-10.72, -7.24, 46.74], [-8.57, -5.91, 45.11], [-8.58, -8.45, 43.18], [-10.72, -7.07, 41.3], [-8.58, -5.76, 39.65], [-8.58, -8.41, 37.19], [-10.72, -7.09, 35.74], [-8.62, -5.8, 33.43], [-8.58, -8.29, 31.95]], "relaxed_positions_A": [[-11.53, -11.71, 7.02], [-9.98, -8.02, 7.99], [-9.99, -3.7, 7.99], [-9.6, -11.71, 7.88], [-12.28, -7.64, 7.29], [-12.29, -4.07, 7.29], [-8.48, -9.91, 8.26], [-8.48, -1.79, 8.26], [-12.71, -5.85, 8.43], [-5.88, -9.84, 8.58], [-5.88, -1.86, 8.58], [-8.66, -5.85, 8.64], [-11.82, -5.85, 10.58], [-9.61, -1.86, 10.53], [-9.62, -9.86, 10.53], [-9.49, -5.86, 10.76], [-12.08, -1.86, 11.06], [-12.08, -9.85, 11.06], [-8.93, -4.01, 11.77], [-8.93, -7.7, 11.77], [-6.25, 0.0, 12.01], [-6.44, -4.05, 12.1], [-6.44, -7.66, 12.1], [-2.15, 0.0, 12.15], [-5.37, 0.0, 14.12], [-9.65, -7.66, 14.17], [-9.65, -4.05, 14.17], [-3.03, 0.0, 14.25], [-12.15, -7.7, 14.49], [-12.15, -4.01, 14.49], [-8.93, -9.86, 15.27], [-8.93, -1.85, 15.27], [-12.68, -5.85, 15.51], [-6.44, -9.91, 15.59], [-6.44, -1.8, 15.59], [-8.59, -5.85, 15.64], [-11.8, -5.85, 17.62], [-9.65, -1.8, 17.67], [-9.65, -9.91, 17.67], [-9.46, -5.85, 17.75], [-12.15, -1.85, 17.99], [-12.15, -9.86, 17.99], [-8.93, -4.01, 18.77], [-8.93, -7.7, 18.77], [-6.25, 0.0, 19.01], [-6.44, -4.05, 19.09], [-6.44, -7.66, 19.09], [-2.15, 0.0, 19.14], [-5.37, 0.0, 21.12], [-9.65, -7.66, 21.17], [-9.65, -4.05, 21.17], [-3.03, 0.0, 21.25], [-12.15, -7.7, 21.49], [-12.15, -4.01, 21.49], [-8.93, -9.86, 22.27], [-8.93, -1.85, 22.27], [-12.68, -5.85, 22.51], [-6.44, -9.91, 22.59], [-6.44, -1.8, 22.59], [-8.59, -5.85, 22.64], [-11.8, -5.85, 24.61], [-9.65, -1.8, 24.66], [-9.65, -9.91, 24.66], [-9.46, -5.85, 24.75], [-12.14, -1.79, 24.98], [-12.16, -9.75, 25.0], [-8.83, -3.99, 25.66], [-8.77, -7.71, 25.64], [-19.11, -11.65, 25.98], [-6.36, -3.99, 26.12], [-6.31, -7.65, 26.47], [-8.59, -11.7, 26.13], [-11.84, -11.54, 28.12], [-9.11, -7.96, 28.09], [-9.66, -3.94, 28.0], [-15.89, -11.65, 28.22], [-11.66, -7.38, 28.44], [-12.14, -3.78, 28.37], [-8.97, -10.09, 29.46], [-9.06, -1.81, 29.26], [-12.28, -5.59, 29.62], [-6.66, -9.46, 28.88], [-6.65, -1.91, 28.84], [-8.63, -5.78, 29.35], [-17.96, -11.71, 7.02], [-16.41, -8.02, 7.99], [-3.56, -3.7, 7.99], [-16.03, -11.71, 7.88], [-5.85, -7.64, 7.29], [-5.86, -4.07, 7.29], [-14.91, -9.91, 8.26], [-2.05, -1.79, 8.26], [-6.28, -5.85, 8.43], [-12.31, -9.84, 8.58], [-12.31, -1.86, 8.58], [-15.09, -5.85, 8.64], [-5.39, -5.85, 10.58], [-3.18, -1.86, 10.53], [-16.05, -9.86, 10.53], [-15.92, -5.86, 10.76], [-5.65, -1.86, 11.06], [-5.65, -9.85, 11.06], [-2.5, -4.01, 11.77], [-15.36, -7.7, 11.77], [-12.68, 0.0, 12.01], [-12.87, -4.05, 12.1], [-12.87, -7.66, 12.1], [-8.59, 0.0, 12.15], [-11.8, 0.0, 14.12], [-16.08, -7.66, 14.17], [-3.22, -4.05, 14.17], [-9.46, 0.0, 14.25], [-5.72, -7.7, 14.49], [-5.72, -4.01, 14.49], [-15.36, -9.86, 15.27], [-2.5, -1.85, 15.27], [-6.25, -5.85, 15.51], [-12.87, -9.91, 15.59], [-12.87, -1.8, 15.59], [-15.02, -5.85, 15.64], [-5.37, -5.85, 17.62], [-3.22, -1.8, 17.67], [-16.08, -9.91, 17.67], [-15.89, -5.85, 17.75], [-5.72, -1.85, 17.99], [-5.72, -9.86, 17.99], [-2.5, -4.01, 18.77], [-15.36, -7.7, 18.77], [-12.68, 0.0, 19.01], [-12.87, -4.05, 19.09], [-12.87, -7.66, 19.09], [-8.59, 0.0, 19.14], [-11.8, 0.0, 21.12], [-16.08, -7.66, 21.17], [-3.22, -4.05, 21.17], [-9.46, 0.0, 21.25], [-5.72, -7.7, 21.49], [-5.72, -4.01, 21.49], [-15.36, -9.86, 22.27], [-2.5, -1.85, 22.27], [-6.25, -5.85, 22.51], [-12.87, -9.91, 22.59], [-12.87, -1.8, 22.59], [-15.02, -5.85, 22.64], [-5.37, -5.85, 24.61], [-3.22, -1.8, 24.66], [-16.08, -9.91, 24.66], [-15.89, -5.85, 24.75], [-5.71, -1.75, 24.99], [-5.74, -9.76, 25.01], [-2.54, -4.02, 25.8], [-15.34, -7.7, 25.76], [-12.67, -11.61, 26.0], [-12.9, -4.05, 26.0], [-12.9, -7.62, 26.32], [-15.01, -11.68, 26.11], [-18.25, -11.57, 28.09], [-15.75, -7.54, 28.21], [-2.83, -4.49, 28.26], [-3.04, -0.14, 28.24], [-5.39, -7.39, 28.83], [-5.39, -3.96, 28.43], [-15.43, -9.85, 29.35], [-2.62, -2.01, 29.24], [-6.49, -5.54, 29.49], [-13.05, -9.31, 29.07], [-13.0, -1.71, 29.52], [-14.57, -5.97, 29.95], [-12.86, -3.43, 46.84], [-10.72, -2.1, 45.2], [-10.72, -4.64, 43.28], [-12.86, -3.26, 41.4], [-10.72, -1.95, 39.75], [-10.72, -4.6, 37.29], [-12.86, -3.29, 35.8], [-10.7, -1.6, 33.49], [-10.87, -4.57, 31.85], [-4.28, -3.43, 46.84], [-2.14, -2.1, 45.2], [-15.01, -4.64, 43.28], [-4.29, -3.26, 41.4], [-2.15, -1.95, 39.75], [-15.01, -4.6, 37.29], [-4.3, -3.28, 35.8], [-2.16, -1.51, 33.47], [-14.98, -4.47, 32.02], [-8.57, -3.43, 46.84], [-6.43, -2.1, 45.2], [-6.43, -4.64, 43.28], [-8.58, -3.26, 41.4], [-6.43, -1.95, 39.75], [-6.43, -4.6, 37.29], [-8.57, -3.28, 35.8], [-6.4, -1.61, 33.54], [-6.42, -4.53, 32.07], [-17.15, -11.23, 46.84], [-15.0, -9.9, 45.2], [-8.58, -0.73, 43.28], [-17.15, -11.06, 41.4], [-15.01, -9.75, 39.75], [-8.58, -0.69, 37.29], [-17.15, -11.15, 35.75], [-15.01, -9.56, 33.61], [-8.53, -0.33, 32.03], [-8.57, -11.23, 46.84], [-6.43, -9.9, 45.2], [-12.86, -0.73, 43.28], [-8.58, -11.06, 41.4], [-6.43, -9.75, 39.75], [-12.86, -0.69, 37.29], [-8.57, -11.14, 35.75], [-6.41, -9.51, 33.48], [-12.83, -0.37, 31.99], [-12.86, -11.23, 46.84], [-10.72, -9.9, 45.2], [-4.29, -0.73, 43.28], [-12.86, -11.06, 41.4], [-10.72, -9.75, 39.75], [-4.29, -0.69, 37.29], [-12.86, -11.12, 35.79], [-10.7, -9.57, 33.52], [-4.31, -0.35, 31.94], [-15.0, -7.33, 46.84], [-12.86, -6.0, 45.2], [-12.86, -8.54, 43.28], [-15.01, -7.16, 41.4], [-12.86, -5.85, 39.75], [-12.86, -8.5, 37.29], [-15.02, -7.19, 35.83], [-12.88, -5.79, 33.54], [-12.88, -8.36, 32.06], [-6.43, -7.33, 46.84], [-4.28, -6.0, 45.2], [-17.15, -8.54, 43.28], [-6.43, -7.16, 41.4], [-4.29, -5.85, 39.75], [-17.15, -8.5, 37.29], [-6.44, -7.18, 35.81], [-4.26, -5.84, 33.48], [-17.08, -8.34, 31.97], [-10.72, -7.33, 46.84], [-8.57, -6.0, 45.2], [-8.58, -8.54, 43.28], [-10.72, -7.16, 41.4], [-8.58, -5.85, 39.75], [-8.58, -8.5, 37.29], [-10.71, -7.19, 35.82], [-8.65, -5.81, 33.42], [-8.58, -8.3, 31.95]], "largest_force_eV_per_A": 0.019}, "notes_on_the_results": {"warnings": ["Sb₂Te has few states at its Fermi level, which its faces, strain or doping can therefore move, and it's calculated without spin–orbit coupling."]}, "run_times": ["structure search with the learned potential PET-MAD and D3 (249 atoms): 759 s on 16 vCPUs (AMD EPYC).", "r²SCAN+rVV10 potentials and edges of a bulk crystal in our DFT code (12 atoms): 7 s on 16 vCPUs (AMD EPYC).", "HSE06 band edges of a bulk crystal in our DFT code (12 atoms): 14 s on 16 vCPUs (AMD EPYC).", "r²SCAN+rVV10 relaxation of a slab in our DFT code, 5 runs (81 to 249 atoms): 133 to 1,201 s each on 16 vCPUs (AMD EPYC, Intel Xeon).", "r²SCAN+rVV10 single point of a slab in our DFT code, 2 runs (249 atoms): 519 to 708 s each on 60 vCPUs (Intel Xeon).", "r²SCAN+rVV10 single point of a slab in our DFT code, 3 runs (81 to 168 atoms): 76 to 214 s each on 16 vCPUs (AMD EPYC, Intel Xeon)."]}